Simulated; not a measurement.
{"material": "P6/mmm SrAg₅(0001) on R-3m B₆P(0001)", "family": "metals on semiconductors and insulators", "design": {"substrate": "B6P", "film": "SrAg5", "fit": 1}, "method": "One abrupt interface between two stoichiometric slabs in vacuum, at 0 K, with the film strained to the substrate. Indices are on the axes of each space group's standard setting. Each crystal was relaxed beforehand in r²SCAN+rVV10 in VASP. The learned potential PET-MAD ranked its faces and endings, and with D3 chose the arrangement, and but for magnetic metals and some other magnets set the film's thinning and inner displacements and each slab's far face, which DFT holds as they are. r²SCAN+rVV10 in our DFT code (PAW, 480 eV, dipole correction) relaxed up to 6 Å on each side of the interface, and the same atoms of each slab alone, for up to three pairs of endings. The values are those of the pair with the highest work of separation less the cost of its two cuts, which is the potential's less what the bare slabs gain in DFT. Band edges are those of the unstrained bulk crystals in HSE06, plus any spin–orbit shift from r²SCAN in VASP, lined up by the atoms' potentials in each slab's middle, and followed to the interface along any field there.", "check_against_measurements": {"summary": "The barriers were compared with published measurements on 249 pairs, whatever face was measured and with a pair's two barriers related by its measured gap, and were 0.45 eV off for electrons and 0.53 for holes (root mean square), with the largest misses on wide gaps. Their differences between two substrates under one metal beat predicting none, though for electrons only narrowly without the gaps of over 5 eV, but those between two metals on one substrate didn't: they were 0.44 eV off against 0.38, though 70% of those measured at 0.2 eV or more had the right sign. The works were compared with those of 62 pairs, mostly from liquid drops on ceramics or glass and then raised by 28% (the median by which the solid metals' calculated surface energies exceed their liquids' measured surface tensions), and were 0.76 J/m² too high on average, most of all on nitrides, SiC and diamond, and their differences were worse than predicting none (1.04 against 0.54 J/m²). The dipole is unchecked. Where two metals' barriers were calculated to differ by 0.65 eV or more, the measured difference was typically a third of that, so a ranking of metals is the calculation's, and may not hold in real contacts. The 25 electron barriers that were calculated at 0.6 eV or less, with 1.5 eV or more for holes, were 0.5 eV too low on average. About a fifth of the library was added after this comparison: most of its magnets, ordered alloys and semimetals, every crystal of over 24 atoms, and those with Pr, Nd or a noble gas. Eleven electron barriers with those metals, seven of them Cr's, were then 0.77 eV off, or 0.43 without Cr on BN, which was 2.2 eV too low. Three more were stopped unfinished.", "properties": {"electron barrier": {"bar": "missed, with an error in a change of substrate of 0.63 eV, against a bar of 0.40 and 1.31 for predicting no change", "least_change_taken_as_resolved": "0.65 eV"}, "hole barrier": {"bar": "missed, with an error in a change of substrate of 0.80 eV, against a bar of 0.40 and 1.71 for predicting no change", "least_change_taken_as_resolved": "0.8 eV"}}, "failed": {"a barrier's change between two metals on one substrate": "an error of 0.44 eV, against a bar of 0.40 and 0.38 for predicting no change", "work of separation": "an error in a change of 1.04 J/m², against a bar of 0.45 and 0.54 for predicting no change"}}, "known_limit": "Against measurements of liquid metals on crystals with a gap, this method's works of separation did worse than predicting no change. They are those of ideal, clean faces, and can be many times the measured ones, above all on diamond, SiC and nitrides.", "warnings": ["Nothing tests how far the two crystals would react in time, or whether this interface could be grown. Other faces, endings or oxygen contents can give very different values."], "substrate": {"formula": "B6P", "space_group": "R-3m", "lattice_lengths_A": [5.972, 5.972, 11.814], "face": "(0001)", "cells_in_the_ending": 1, "outer_planes_before_relaxing": "B₃, P at 0.5 Å, B₃ at 1.1 Å, B₃ at 1.7 Å", "on_the_relaxed_bare_face": "each element's outermost atom lies at a depth of 0.0 Å for B and 0.2 Å for P", "hse06_gap_eV": 3.2, "r2scan_rvv10_gap_without_spin_orbit_coupling_eV": 2.64, "spin_orbit_coupling_included": false, "bare_ionisation_energy_eV": 6.99, "bare_electron_affinity_eV": 3.79}, "film": {"formula": "SrAg5", "space_group": "P6/mmm", "lattice_lengths_A": [5.697, 5.697, 4.548], "face": "(0001)", "cells_in_the_ending": 1, "outer_planes_before_relaxing": "SrAg₂, Ag₃ at 2.3 Å", "on_the_relaxed_bare_face": "each element's outermost atom lies at a depth of 0.0 Å for Ag and 0.2 Å for Sr", "note": "The lattice lengths are the unstrained crystal's, and the bare levels the strained film's.", "bare_work_function_eV": 3.59}, "fit": "1 cell of SrAg₅(0001) on 1 of B₆P(0001), with [2-1-10] along [11-20], in 30.9 Å² and 88 atoms; the film is strained by +4.8% and +4.8% in the plane and −3.8% along its normal", "values": {"electron_barrier_eV": 1.53, "hole_barrier_eV": 1.67, "work_of_separation_J_per_m2": 2.36, "shortest_distance_across_A": 2.21, "interface_dipole_eV": -1.73}, "standard_errors": {"electron_barrier_eV": 0.04, "hole_barrier_eV": 0.04, "interface_dipole_eV": 0.32, "shortest_distance_across_A": 0.1}, "definitions": {"electron_barrier_eV": "The substrate's conduction edge less the Fermi level.", "hole_barrier_eV": "The Fermi level less the substrate's valence edge.", "work_of_separation_J_per_m2": "The energy to part the interface into two relaxed slabs, with the film still strained.", "shortest_distance_across_A": "The shortest distance between an atom of the substrate and one of the film.", "interface_dipole_eV": "How far joining raises the film's levels against the substrate's, from where a common vacuum level puts them.", "standard_errors": "Rough allowances for tied endings, a field in a slab, charge in r²SCAN's bands or a semimetal's gap on the k-mesh. They aren't statistical, and leave out the method's own error."}, "search": ["the learned potential PET-MAD, with D3's dispersion, relaxed 32 placings of 2 pairs of endings, and has a work of separation of 2.58 J/m² for this one", "B₆P ends, before relaxing and in one cell of its face, in B₃, P at 0.5 Å, B₃ at 1.1 Å, B₃ at 1.7 Å", "SrAg₅ ends, before relaxing and in one cell of its face, in SrAg₂, Ag₃ at 2.3 Å"], "other_endings": ["in the same DFT with SrAg₅ ending in Ag₃, SrAg₂ at 2.3 Å, which ranks 0.00 J/m² behind: electron barrier 1.46 eV, hole barrier 1.74 eV, dipole −1.09 eV and work of separation 2.36 J/m², with a bare work function of 4.15 eV for SrAg₅ and Ag–B nearest across (its joined cell's furthest atom, of Sr, moved 0.49 Å)", "another pair of endings ties with the first, in this ranking or in the potential's alone, so its values could have come first"], "bonding": "shortest distance across 2.21 Å (Ag–B, the film's atom first); contacts within 1.17 times their covalent radii and 0.7 Å of both atoms' shortest: Ag–B 9.7 per nm² at 2.21–2.30 Å, Sr–P 3.2 per nm² at 2.87 Å", "structure": {"cell_A": [[5.972, 0.0, 0.0], [-2.986, 5.172, 0.0], [0.0, 0.0, 44.8]], "symbols": "B B B P B B B B B B P B B B B B B P B B B B B B P B B B B B B P B B B B B B P B B B B B B P B B B B B B P B B B B B B P B B B B B B P B B B Ag Ag Ag Sr Ag Ag Ag Ag Ag Sr Ag Ag Ag Ag Ag Sr Ag Ag", "substrate_atoms": 70, "positions_from_the_learned_potential_A": [[-0.0, 0.94, 6.86], [2.18, 4.71, 6.85], [-2.18, 4.71, 6.85], [2.98, 1.72, 7.01], [2.99, 3.47, 7.75], [1.47, 0.85, 7.75], [4.5, 0.85, 7.75], [-0.0, 1.65, 8.41], [1.56, 4.35, 8.41], [-1.56, 4.35, 8.41], [-0.0, 3.45, 8.96], [2.99, 4.09, 9.44], [0.93, 0.54, 9.45], [5.04, 0.54, 9.45], [2.99, 2.81, 10.61], [2.04, 1.18, 10.61], [3.93, 1.18, 10.61], [0.0, 3.45, 11.19], [2.99, 0.11, 11.66], [4.38, 2.53, 11.66], [1.59, 2.53, 11.66], [2.99, 3.33, 12.33], [1.59, 0.92, 12.33], [4.38, 0.92, 12.33], [0.0, -0.0, 12.84], [2.99, 0.64, 13.38], [3.92, 2.27, 13.38], [2.05, 2.27, 13.38], [0.0, 4.53, 14.54], [-0.94, 2.91, 14.54], [0.94, 2.91, 14.54], [0.0, -0.0, 15.08], [0.0, 1.84, 15.59], [1.39, 4.25, 15.59], [-1.39, 4.25, 15.59], [0.0, 5.06, 16.27], [-1.39, 2.64, 16.27], [1.39, 2.64, 16.27], [2.99, 1.72, 16.78], [0.0, 2.37, 17.32], [0.94, 3.99, 17.32], [-0.94, 3.99, 17.32], [0.0, 1.08, 18.48], [2.05, 4.63, 18.48], [-2.05, 4.63, 18.48], [2.99, 1.72, 19.02], [2.99, 3.56, 19.53], [1.39, 0.81, 19.53], [4.58, 0.81, 19.53], [0.0, 1.61, 20.2], [1.59, 4.37, 20.2], [-1.59, 4.37, 20.2], [-0.0, 3.45, 20.69], [2.98, 4.08, 21.25], [0.94, 0.54, 21.26], [5.02, 0.55, 21.24], [2.98, 2.8, 22.41], [2.05, 1.19, 22.41], [3.9, 1.2, 22.38], [0.01, 3.44, 22.92], [2.98, 0.09, 23.45], [4.4, 2.54, 23.45], [1.59, 2.53, 23.47], [2.99, 3.38, 24.13], [1.56, 0.9, 24.13], [4.4, 0.91, 24.05], [5.94, 0.02, 24.67], [3.0, 0.74, 25.08], [3.85, 2.2, 25.07], [2.1, 2.23, 25.14], [1.16, 4.52, 37.95], [2.66, 1.93, 37.95], [-0.33, 1.93, 37.95], [-1.82, 4.52, 35.95], [1.17, 2.8, 35.8], [4.15, 1.07, 35.8], [1.17, 4.52, 33.62], [2.66, 1.93, 33.62], [-0.33, 1.93, 33.62], [-1.81, 4.52, 31.5], [1.16, 2.8, 31.42], [4.16, 1.06, 31.43], [1.18, 4.52, 29.23], [2.66, 1.92, 29.24], [-0.32, 1.92, 29.24], [-1.75, 4.46, 27.17], [1.11, 2.82, 27.01], [4.24, 1.02, 27.0]], "relaxed_positions_A": [[-0.0, 0.94, 6.86], [2.18, 4.71, 6.85], [-2.18, 4.71, 6.85], [2.98, 1.72, 7.01], [2.99, 3.47, 7.75], [1.47, 0.85, 7.75], [4.5, 0.85, 7.75], [-0.0, 1.65, 8.41], [1.56, 4.35, 8.41], [-1.56, 4.35, 8.41], [-0.0, 3.45, 8.96], [2.99, 4.09, 9.44], [0.93, 0.54, 9.45], [5.04, 0.54, 9.45], [2.99, 2.81, 10.61], [2.04, 1.18, 10.61], [3.93, 1.18, 10.61], [0.0, 3.45, 11.19], [2.99, 0.11, 11.66], [4.38, 2.53, 11.66], [1.59, 2.53, 11.66], [2.99, 3.33, 12.33], [1.59, 0.92, 12.33], [4.38, 0.92, 12.33], [0.0, 0.0, 12.84], [2.99, 0.64, 13.38], [3.92, 2.27, 13.38], [2.05, 2.27, 13.38], [0.0, 4.53, 14.54], [-0.94, 2.91, 14.54], [0.94, 2.91, 14.54], [0.0, 0.0, 15.08], [0.0, 1.84, 15.59], [1.39, 4.25, 15.59], [-1.39, 4.25, 15.59], [0.0, 5.06, 16.27], [-1.39, 2.64, 16.27], [1.39, 2.64, 16.27], [2.99, 1.72, 16.78], [0.0, 2.37, 17.32], [0.94, 3.99, 17.32], [-0.94, 3.99, 17.32], [0.0, 1.08, 18.48], [2.05, 4.63, 18.48], [-2.05, 4.63, 18.48], [2.99, 1.72, 19.02], [2.99, 3.56, 19.53], [1.39, 0.81, 19.53], [4.58, 0.81, 19.53], [0.0, 1.61, 20.2], [1.59, 4.37, 20.2], [-1.59, 4.37, 20.2], [0.0, 3.45, 20.71], [2.98, 4.09, 21.26], [0.94, 0.54, 21.26], [5.03, 0.54, 21.25], [2.99, 2.8, 22.43], [2.06, 1.18, 22.43], [3.91, 1.19, 22.4], [0.01, 3.44, 22.95], [2.99, 0.09, 23.47], [4.4, 2.54, 23.47], [1.58, 2.53, 23.49], [3.0, 3.37, 24.15], [1.56, 0.89, 24.15], [4.41, 0.91, 24.08], [5.95, 0.02, 24.69], [3.01, 0.73, 25.13], [3.86, 2.2, 25.13], [2.11, 2.23, 25.16], [1.16, 4.52, 37.9], [2.66, 1.93, 37.9], [-0.33, 1.93, 37.9], [-1.82, 4.51, 35.9], [1.17, 2.79, 35.75], [4.15, 1.07, 35.75], [1.17, 4.51, 33.57], [2.66, 1.92, 33.57], [-0.33, 1.92, 33.57], [-1.83, 4.52, 31.44], [1.17, 2.78, 31.39], [4.14, 1.07, 31.39], [1.12, 4.5, 29.23], [2.64, 1.94, 29.18], [-0.34, 1.97, 29.23], [-1.8, 4.5, 27.2], [0.99, 2.89, 26.95], [4.26, 1.0, 27.04]], "largest_force_eV_per_A": 0.029}, "run_times": ["structure search with the learned potential PET-MAD and D3 (88 atoms): 215 s on 16 vCPUs (AMD EPYC).", "r²SCAN+rVV10 potentials and edges of a bulk crystal in our DFT code (14 atoms): 3 s on 16 vCPUs (AMD EPYC).", "HSE06 band edges of a bulk crystal in our DFT code (14 atoms): 8 s on 16 vCPUs (AMD EPYC).", "r²SCAN+rVV10 relaxation of a slab in our DFT code, 5 runs (18 to 88 atoms): 20 to 188 s each on 16 vCPUs (AMD EPYC, Intel Xeon).", "r²SCAN+rVV10 single point of a slab in our DFT code, 5 runs (18 to 88 atoms): 18 to 146 s each on 16 vCPUs (AMD EPYC)."]}